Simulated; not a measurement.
{"formula": "ZrRuC", "space_group": "P-62m", "property": "orbital make-up of the electronic states", "method": {"name": "r²SCAN, with Löwdin's projections of the states", "program": "our DFT code", "known_error": "In our tests on 61 crystals, our DFT code and VASP agreed within 0.05 eV on a centre and 1 point on a share nine times in ten, but another choice of orbitals often changes a share by 10 to 60% of itself, and typically moves a centre by 0.1 eV, or by 0.3 for an early metal's d and 0.7 for a metal's p."}, "notes": ["Our DFT code projects the states on free atoms' orbitals, made orthogonal by Löwdin's method, and our own script averages over energy, so counts and shares are approximate.", "A shell's centre is the mean energy of the middle 80% of its filled states, over all its element's atoms, and its marks are the means around their 10% and 90% points. Its count includes its share of the bonds, so a formally empty shell has one too.", "Energies are from the Fermi level, and states are counted down to −12 eV, or −17 for Zr 4d and C 2p. A shell may have gaps between its marks, so its centre is a mean and needn't be a level. Weight in a distant band can pull a mark far out, and the centre too.", "Densities of states are of both spins, and are converged to about 5%, except beside narrow peaks and in dips. Those at the Fermi level are averaged over about 0.1 eV, so beside a steep edge they take in its tail.", "The rest of the states lies in shells that aren't named, such as most elements' outer s, or in no orbital, as between the atoms. Most metals' empty p shells aren't projected on, so their neighbours' counts and shares take in part of that weight."], "structure": {"cell": {"a": 6.306, "c": 3.302}, "sites": [["Zr", "3f", 0.4124, 0, 0], ["Ru", "3g", 0.761, 0, 0.5], ["C", "1a", 0, 0, 0], ["C", "2d", "1/3", "2/3", 0.5]], "relaxed_in": "r²SCAN", "starting_structure": "a guess, made by putting other elements into a known structure and scaling its cell"}, "values": {"filled_shells": {"Zr 4d": {"electrons_per_atom": 2.9, "centre_eV": -3.62, "lower_mark_eV": null, "upper_mark_eV": -1.3}, "Ru 4d": {"electrons_per_atom": 7.1, "centre_eV": -3.38, "lower_mark_eV": -6.1, "upper_mark_eV": -1.4}, "C 2p": {"electrons_per_atom": 3.3, "centre_eV": -4.37, "lower_mark_eV": -6.6, "upper_mark_eV": -1.8}}, "states_at_the_fermi_level_per_eV_per_atom": 0.45, "mean_states_per_eV_per_atom_in_ranges_from_the_fermi_level": {"−1.5 to 0 eV": 0.3, "−0.3 to 0 eV": 0.4, "0 to 0.3 eV": 0.52, "0 to 1.5 eV": 0.51}, "shares_at_the_fermi_level_percent": {"Ru 4d": 50, "Zr 4d": 33, "C 2p": 10, "the rest": 8}, "states_at_the_fermi_level_per_eV_per_atom_of_its_element": {"Zr 4d": 0.44, "Ru 4d": 0.68, "C 2p": 0.14}}, "ground_state": {"method": "r²SCAN", "program": "our DFT code", "energy_above_hull_meV_per_atom": 331, "magnetic_order": "none"}, "notes_on_the_results": {"notes": ["Part of Zr 4d lies far down, among the s bands, which pull its lower mark down to −8.2 eV, so that isn't given as a value.", "Within 1.5 eV of the Fermi level the density of states, per eV and atom and averaged over about 0.1 eV, is highest (0.76) at +1.05 eV. It stays above half of that from −0.18 to +1.28 eV. Within 1.5 eV of the Fermi level it is lowest (0.13) at −0.60 eV."]}, "run_times": {"this_property": ["Our DFT code, r²SCAN single point with density of states (9 atoms, 539 k-points, 2,880-point k-mesh for the density of states): 56 s on 4 vCPUs (AMD EPYC)."]}}